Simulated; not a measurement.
{"title": "Ordered monolayers of R–PO(OH)₂ (R = octyl) on bare NiAl(110)", "method": "Plane-wave PAW DFT in VASP 6.6.1, at 0 K with no vibrations. rev-vdW-DF2 relaxed the structures, and r²SCAN+rVV10, optB88-vdW and BEEF-vdW are single points on those. The three vdW-DFs use VASP's recommended PAW datasets at 500 eV, and r²SCAN+rVV10 harder ones at 600 eV. The single points have real-space projectors, a dipole correction and on a metal a finer mesh of k-points than the relaxations. Smearing is Gaussian, of 0.15 eV on a metal and otherwise 0.03, and energies are extrapolated to none. At each density, rigid molecules with extended chains were packed from random starts, the learned potential PET-MAD-S with D3 relaxed and varied the best of those, and DFT relaxed the lowest few. The free molecule is the lowest of up to four conformers, with its chain extended. A second search on the potential began from the lowest arrangements of the heads and their protons that it had found with ethyl tails.", "known_errors": "This kind of calculation missed our marks against measured monolayers, each of which was compared at its measured density, or else at the one with the lowest energy per molecule. For 33 layers the change of work function was off by 0.5 to 0.6 eV (69 to 87%, by the functional), mostly too negative, which is about as poor as guessing one value. Only 8 of those were measured from a clean face, and there rev-vdW-DF2 was off by 0.4 eV (56%). The tilts of 22 were off by 23° (109%), mostly too large. The thicknesses of 13 were off by 18%, and the densities of 18 by 19%, both mostly too small. The energies are unchecked. A second, harder search of 55 random layers found a packing over 0.1 eV lower for 3 of them, by up to 0.3 eV (16%). It moved their changes of work function, which depend strongly on the packing, by about 0.14 eV (12%) on average, and by up to 1.6 eV. Finer k-points moved 16 layers' energies by at most 0.02 eV (0.3% on average). The layer is a perfect crystal with at most three molecules in its cell, on a flat face. So small a cell can space the heads unevenly, which overstates a layer's crowding. A real layer has disordered chains, domains and pinholes, and may rebuild the face, as thiolates do on Cu, Ag and Au by binding adatoms. The search started from the stated form of the head, with acidic protons free to move, so another form may be lower. No barrier to forming the layer, or to its falling apart, was calculated. The energies leave out the entropy that a gas loses on binding, and any solvent, so they don't by themselves say which density forms. ", "face": {"name": "bare NiAl(110)", "made": "The slab was cut from the bulk crystal, with 4 atomic layers. The lowest 2 are held at the bulk's places. It keeps the lattice constants of r²SCAN+rVV10, and was relaxed again in each layer's own cell."}, "molecule": {"formula": "C₈H₁₉O₃P", "smiles": "OP(=O)(O)CCCCCCCC", "R": "octyl"}, "equation": "R–PO(OH)₂ → RPO₃H* + ½ H₂", "notation": "* marks what is on the face, and a negative energy is downhill from the clean face and the gas. A tilt is from the face's normal, and the thickness runs from the clean face's highest atom to each molecule's highest, both other than H, and is averaged over the cell's molecules. The change of work function is that of the vacuum level over the face, against that under the slab.", "layers": [{"molecules_per_nm²": 4.33, "area_per_molecule_Å²": 23.1, "molecules_in_the_cell": 1, "k_points": "9×9", "energy_of_the_equation_per_molecule_eV": {"rev-vdW-DF2": -2.94, "r²SCAN+rVV10": -2.98, "optB88-vdW": -3.39, "BEEF-vdW": -2.62}, "energy_per_area_in_rev-vdW-DF2_eV_per_nm²": -12.7, "change_of_work_function_eV": {"rev-vdW-DF2": -1.92, "r²SCAN+rVV10": -2.03, "optB88-vdW": -1.9, "BEEF-vdW": -1.86}, "work_function_of_the_clean_slab_eV": {"rev-vdW-DF2": 4.95, "r²SCAN+rVV10": 4.9, "optB88-vdW": 4.92, "BEEF-vdW": 4.93}, "tilt_of_each_tail_degrees": [36], "thickness_Å": 11.5, "gauche_bonds_within_the_cell's_tails": 0, "each_molecule's_bonds_to_the_face_Å": ["O–Al 1.88, O–Al 1.91"], "packings_relaxed_with_the_potential": 240, "DFT's_other_packings_above_it_eV_per_molecule": [0.0, 0.01]}, {"molecules_per_nm²": 3.46, "area_per_molecule_Å²": 28.9, "molecules_in_the_cell": 2, "k_points": "4×8", "energy_of_the_equation_per_molecule_eV": {"rev-vdW-DF2": -2.83, "r²SCAN+rVV10": -2.87, "optB88-vdW": -3.26, "BEEF-vdW": -2.55}, "energy_per_area_in_rev-vdW-DF2_eV_per_nm²": -9.8, "change_of_work_function_eV": {"rev-vdW-DF2": -1.68, "r²SCAN+rVV10": -1.77, "optB88-vdW": -1.65, "BEEF-vdW": -1.61}, "work_function_of_the_clean_slab_eV": {"rev-vdW-DF2": 4.92, "r²SCAN+rVV10": 4.87, "optB88-vdW": 4.9, "BEEF-vdW": 4.91}, "tilt_of_each_tail_degrees": [49, 49], "thickness_Å": 10.1, "gauche_bonds_within_the_cell's_tails": 0, "each_molecule's_bonds_to_the_face_Å": ["O–Al 1.86, O–Al 1.93", "O–Al 1.89, O–Al 1.91"], "packings_relaxed_with_the_potential": 239, "DFT's_other_packings_above_it_eV_per_molecule": [0.09, 0.18]}], "between_the_densities": {"molecules_per_nm²_with_the_lowest_energy_per_molecule": {"rev-vdW-DF2": 4.33, "r²SCAN+rVV10": 4.33, "optB88-vdW": 4.33, "BEEF-vdW": 4.33}, "one_density_is_within_0.05_eV_of_the_lowest_in_every_method": true, "energy_of_each_added_molecule_eV": {"from 3.46 to 4.33 per nm²": {"rev-vdW-DF2": -3.4, "r²SCAN+rVV10": -3.4, "optB88-vdW": -3.9, "BEEF-vdW": -2.9}}, "note": "An added molecule's energy is a small difference between two layers, which magnifies their errors several times."}, "structure_of_one_layer": {"molecules_per_nm²": 4.33, "cell_Å": [[-2.857, 4.041, 0.0], [-2.857, -4.041, 0.0], [0.0, 0.0, 42.0]], "atoms_Å": ["Ni -2.86 2.02 1.00 held", "Al -4.29 0.00 1.00 held", "Ni 0.00 0.00 3.02 held", "Al -1.43 -2.02 3.02 held", "Ni -2.86 -2.02 5.11", "Al -1.43 -0.00 5.01", "Ni -2.84 -0.00 6.89", "Al -1.45 2.02 7.37", "Ni -2.86 -2.02 1.00 held", "Al -1.43 0.00 1.00 held", "Ni -2.86 0.00 3.02 held", "Al -1.43 2.02 3.02 held", "Ni -2.86 2.02 5.05", "Al -4.29 -0.00 5.02", "Ni -0.02 -0.01 6.89", "Al -1.41 -2.04 7.40", "O -4.15 -1.99 9.25", "P -2.88 -1.74 10.07", "O -1.58 -2.09 9.30", "O -2.86 -0.24 10.61", "C -2.91 -2.71 11.57", "C -4.04 -2.37 12.54", "C -4.17 -3.42 13.64", "C -5.33 -3.17 14.61", "C -5.43 -4.23 15.70", "C -6.59 -4.00 16.67", "C -6.68 -5.07 17.76", "C -7.84 -4.83 18.73", "H -3.13 0.46 9.96", "H -1.92 -2.62 12.06", "H -2.99 -3.76 11.23", "H -5.00 -2.31 11.99", "H -3.87 -1.37 12.99", "H -3.22 -3.48 14.21", "H -4.30 -4.41 13.17", "H -6.28 -3.13 14.04", "H -5.21 -2.17 15.08", "H -5.54 -5.23 15.23", "H -4.48 -4.27 16.26", "H -6.48 -3.01 17.14", "H -7.54 -3.97 16.11", "H -5.73 -5.11 18.33", "H -6.79 -6.07 17.29", "H -7.90 -5.62 19.50", "H -8.80 -4.80 18.20", "H -7.72 -3.87 19.25"]}, "run_times": ["rev-vdW-DF2 relaxation of a molecule in VASP, with the learned potential PET-MAD-S choosing the steps, 4 runs (31 atoms): 406 to 775 s each on 32 vCPUs (AMD EPYC).", "single points of a molecule in VASP, in rev-vdW-DF2, optB88-vdW, BEEF-vdW (31 atoms): 419 s on 32 vCPUs (AMD EPYC).", "single points of a molecule in VASP, in r²SCAN+rVV10 (31 atoms): 472 s on 32 vCPUs (AMD EPYC).", "rev-vdW-DF2 relaxation of a molecule in VASP, with the learned potential PET-MAD-S choosing the steps (2 atoms): 160 s on 8 vCPUs (AMD EPYC).", "single points of a molecule in VASP, in rev-vdW-DF2, optB88-vdW, BEEF-vdW (2 atoms): 206 s on 8 vCPUs (AMD EPYC).", "single points of a molecule in VASP, in r²SCAN+rVV10 (2 atoms): 183 s on 8 vCPUs (AMD EPYC).", "search over packings with the learned potential PET-MAD-S and D3, 6 runs (28 to 46 atoms): 112 to 293 s each on 16 vCPUs (AMD EPYC, Intel Xeon).", "rev-vdW-DF2 relaxation in VASP, with the learned potential PET-MAD-S choosing the steps, 8 runs (16 to 46 atoms): 409 to 2,702 s each on 16 vCPUs (AMD EPYC, Intel Xeon).", "single points in VASP, in rev-vdW-DF2, optB88-vdW, BEEF-vdW, 4 runs (16 to 46 atoms): 1,875 to 3,992 s each on 16 vCPUs (AMD EPYC, Intel Xeon).", "single points in VASP, in r²SCAN+rVV10, 4 runs (16 to 100 atoms): 2,711 to 11,121 s each on 32 vCPUs (AMD EPYC).", "single points in VASP, in rev-vdW-DF2, with spin (46 atoms): 696 s on 16 vCPUs (AMD EPYC).", "search over packings with the learned potential PET-MAD-S and D3, 6 runs (64 to 100 atoms): 327 to 1,110 s each on 32 vCPUs (AMD EPYC, Intel Xeon).", "rev-vdW-DF2 relaxation in VASP, with the learned potential PET-MAD-S choosing the steps, 4 runs (100 atoms): 3,391 to 6,065 s each on 32 vCPUs (AMD EPYC, Intel Xeon).", "single points in VASP, in rev-vdW-DF2, optB88-vdW, BEEF-vdW, 2 runs (100 atoms): 2,344 to 2,496 s each on 32 vCPUs (AMD EPYC, Intel Xeon).", "single points in VASP, in rev-vdW-DF2, with spin (100 atoms): 1,168 s on 32 vCPUs (AMD EPYC)."]}